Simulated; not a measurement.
{"material": "P-6m2 NbN(10-11) on Pnma TlF₃(010)", "family": "metals on semiconductors and insulators", "design": {"substrate": "TlF3", "film": "NbN P-6m2", "fit": 1}, "method": "Our DFT code. r²SCAN+rVV10 with PAW at 480 eV and a dipole correction, on two stoichiometric slabs that meet at one interface, in vacuum. A metal's slab is about 12 Å thick, and another's about 18 to 22 Å, or less in the densest crystals. The learned potential PET-MAD, with D3, thins the strained film, relaxes each slab's far face, and searches the placings of a few stored endings. It moves a magnetic metal, and some other magnets, only as a whole, and those thin as a usual metal does. For up to three pairs of endings, DFT then relaxes up to 6 Å on each side of the interface, with the rest of the film rigid, and the same atoms of each slab alone. The values are those of the pair with the highest work of separation less the cost of its two cuts, which is the potential's less what the bare slabs gain in DFT. Band edges are the unstrained bulk crystals' in HSE06, plus spin–orbit shifts from r²SCAN in VASP where an element is as heavy as Cu (in a magnet, only with Se, Br, Te or I). They are lined up by the atoms' potentials in each slab's middle, and followed to the interface along any field there. Where a metal's carriers enter r²SCAN's own bands, they are read just behind the relaxed atoms. The crystals were relaxed once beforehand in VASP's r²SCAN+rVV10, and PET-MAD ranked their faces.", "check_against_measurements": {"summary": "The barriers were compared with published measurements on 249 pairs, whatever face was measured and with a pair's two barriers related by its measured gap, and were 0.45 eV off for electrons and 0.53 for holes (root mean square), with the largest misses on wide gaps. Their differences between two substrates under one metal beat predicting none, though for electrons only narrowly without the gaps of over 5 eV, but those between two metals on one substrate didn't: they were 0.44 eV off against 0.38, though 70% of those measured at 0.2 eV or more had the right sign. The works were compared with those of 62 pairs, mostly from liquid drops on ceramics or glass and then raised by 28% (the median by which the solid metals' calculated surface energies exceed their liquids' measured surface tensions), and were 0.76 J/m² too high on average, most of all on nitrides, SiC and diamond, and their differences were worse than predicting none (1.04 against 0.54 J/m²). The dipole is unchecked. Where two metals' barriers were calculated to differ by 0.65 eV or more, the measured difference was typically a third of that, so a ranking of metals is the calculation's, and may not hold in real contacts. The 25 electron barriers that were calculated at 0.6 eV or less, with 1.5 eV or more for holes, were 0.5 eV too low on average. About a fifth of the library was added after this comparison: most of its magnets, ordered alloys and semimetals, every crystal of over 24 atoms, and those with Pr, Nd or a noble gas. Eleven electron barriers with those metals, seven of them Cr's, were then 0.77 eV off, or 0.43 without Cr on BN, which was 2.2 eV too low. Three more were stopped unfinished.", "properties": {"electron barrier": {"bar": "missed, with an error in a change of substrate of 0.63 eV, against a bar of 0.40 and 1.31 for predicting no change", "least_change_taken_as_resolved": "0.65 eV"}, "hole barrier": {"bar": "missed, with an error in a change of substrate of 0.80 eV, against a bar of 0.40 and 1.71 for predicting no change", "least_change_taken_as_resolved": "0.8 eV"}}, "failed": {"a barrier's change between two metals on one substrate": "an error of 0.44 eV, against a bar of 0.40 and 0.38 for predicting no change", "work of separation": "an error in a change of 1.04 J/m², against a bar of 0.45 and 0.54 for predicting no change"}}, "known_limit": "Against measurements of liquid metals on crystals with a gap, this method's works of separation did worse than predicting no change. They are those of ideal, clean faces, and can be many times the measured ones, above all on diamond, SiC and nitrides.", "no_result": "In the learned potential PET-MAD the two crystals' atoms mix at once, so the search found no abrupt interface.", "run_times": ["HSE06 band edges of a bulk crystal in our DFT code (16 atoms): 10 s on 16 vCPUs (AMD EPYC).", "r²SCAN+rVV10 potentials and edges of a bulk crystal in our DFT code (16 atoms): 5 s on 16 vCPUs (AMD EPYC)."]}